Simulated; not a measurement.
{"formula": "CsAl2P5O16", "space_group": "Pc", "property": "Bader charges", "method": {"name": "r²SCAN, with Bader's analysis of the density", "program": "our DFT code", "known_error": "In our tests on over 100 crystals, our DFT code's and VASP's mean charges of an element differed by 0.01 e in the median, and by about 0.3 e at most, in perchlorates, where our DFT code's match a calculation with all the electrons."}, "notes": ["A Bader charge is not an oxidation state: in a salt it's usually smaller, and in an alloy it also counts how the atoms share the space.", "Our own script averages the atoms' charges, and gives any maximum of the density on a bond between two like atoms of a non-metal or metalloid to those atoms.", "The remaining notes are on the crystal's structure and ground state.", "The gap in r²SCAN is typically 20 to 30% too narrow, by our tests."], "structure": {"cell": {"a": 7.421, "b": 9.138, "c": 10.114, "beta": 112.45}, "sites": [["Cs", "2a", -0.0009, 0.1967, 0.0006], ["Al", "2a", 0.0663, 0.369, 0.6098], ["Al", "2a", 0.62, 0.1392, 0.2089], ["P", "2a", 0.384, 0.1431, 0.6176], ["P", "2a", 0.4249, 0.2972, 0.8759], ["P", "2a", 0.4765, 0.4539, 0.2373], ["P", "2a", 0.717, 0.127, 0.5421], ["P", "2a", 0.8741, 0.4161, 0.2741], ["O", "2a", 0.1837, 0.2058, 0.5536], ["O", "2a", 0.2072, 0.2991, 0.8053], ["O", "2a", 0.2993, 0.4817, 0.625], ["O", "2a", 0.3941, 0.0193, 0.1436], ["O", "2a", 0.4793, 0.2925, 0.2608], ["O", "2a", 0.5015, 0.1885, 0.5243], ["O", "2a", 0.5077, 0.2195, 0.7689], ["O", "2a", 0.5085, 0.4602, 0.8844], ["O", "2a", 0.5159, 0.2282, 0.0177], ["O", "2a", 0.6631, 0.5007, 0.7077], ["O", "2a", 0.6968, 0.0694, 0.3969], ["O", "2a", 0.7577, 0.0061, 0.6527], ["O", "2a", 0.8356, 0.2547, 0.2472], ["O", "2a", 0.853, 0.2548, 0.5951], ["O", "2a", 0.9562, 0.4539, 0.4309], ["O", "2a", 0.9854, 0.4748, 0.1893]], "relaxed_in": "r²SCAN", "starting_structure": "a guess, made by putting other elements into another crystal's structure, and relaxing or resizing it with learned potentials"}, "values": {"mean_charges_e": {"Cs": 0.93, "Al": 2.63, "P": 3.89, "O": -1.6}, "mean_basin_volumes_Å3": {"Cs": 36.0, "Al": 3.2, "P": 2.8, "O": 15.5}}, "ground_state": {"method": "r²SCAN", "program": "our DFT code", "energy_above_hull_meV_per_atom": 0, "magnetic_order": "none"}, "notes_on_the_results": {"notes": ["The basins leave out 4% of the cell, where the density is under 0.001 electrons per bohr³."]}, "run_times": {"this_property": ["Our DFT code, r²SCAN single point with Bader charges (48 atoms, 60 k-points): 79 s on 16 vCPUs (Intel Xeon)."]}}